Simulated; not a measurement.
{"series": "Core-level shifts of the host's atoms around a guest on a site of O next to an interstitial H in hafnon, HfSiO₄", "what_changes": "the guest and the charge, and with them at times the shape or the kind of site", "about": "These values are gathered from the members' own records, and the series may have further members that aren't given here. A pair of members is compared in the methods that have both. The methods disagree on it if two put it in opposite orders, each by more than any stated margin, and it's otherwise too close to tell if one is within that margin. Signs are counted likewise. A percentage is null where the mean size is within the margin. Agreement between methods doesn't show that they're right.", "quantities": [{"quantity": "the O 1s shift of any O that is bonded to H, or else of the defect's own O, or else of the one whose bonds it changes most, or if our count of bonds finds none, of the one within 5.5 Å that has the largest initial-state shift, against its own site in the perfect crystal (or, if it's on none, the mean of the sites), in eV", "methods_and_checks": ["Each is a ΔSCF shift in VASP, with a whole core hole, on r²SCAN's structure in a cell of 180 sites, and is positive for a higher binding energy. A small v is a vacancy. This method missed its lab check: r²SCAN's shifts of hosts' atoms were a mean 56% off those measured for the same bonds at surfaces, at interfaces and in films, mostly too large at charged defects and too small at neutral ones, and its shifts of guests were 89% off. That of Si–H in silicon had the wrong sign, and no metal's line was checked."], "members": [{"member": "F_O–H_i(0)", "note": "The O is on or near a site of its own, 2.2 Å from the nearest part of the defect, and has 1 Si at 1.65 Å and 2 Hf at 2.09 to 2.15 Å. It was chosen for its initial-state shift.", "r²SCAN": -0.51, "HSE06": -0.51, "PBEsol": -0.48}, {"member": "N_O–H_i(+2)", "note": "The O is on or near a site of its own, 1.5 Å from the nearest part of the defect, and has 1 N at 1.51 Å, 1 Si at 1.75 Å and 2 Hf at 2.42 to 2.43 Å.", "r²SCAN": 3.37, "HSE06": 3.49, "PBEsol": 3.27}, {"member": "N_O–H_i(0)", "note": "The O is on or near a site of its own, 2.1 Å from the nearest part of the defect, and has 1 Si at 1.63 Å and 2 Hf at 2.14 to 2.29 Å. It was chosen for its initial-state shift.", "r²SCAN": 0.09, "HSE06": 0.09, "PBEsol": 0.1}], "agreement": {"margin": 0.1, "all methods": {"on_each_member's_sign": {"agree": 2, "disagree": 0, "too_close_to_tell": 1}, "on_each_pair's_order": {"agree": 3, "disagree": 0}}, "HSE06 against r²SCAN": {"on_each_member's_sign": {"agree": 2, "disagree": 0, "too_close_to_tell": 1}, "on_each_pair's_order": {"agree": 3, "disagree": 0}, "mean_difference": 0.04, "mean_absolute_difference_as_percent_of_the_mean_size": 3.0, "mean_absolute_difference_in_changes_between_members_as_percent_of_their_mean_size": 3.1}, "PBEsol against r²SCAN": {"on_each_member's_sign": {"agree": 2, "disagree": 0, "too_close_to_tell": 1}, "on_each_pair's_order": {"agree": 3, "disagree": 0}, "mean_difference": -0.02, "mean_absolute_difference_as_percent_of_the_mean_size": 3.5, "mean_absolute_difference_in_changes_between_members_as_percent_of_their_mean_size": 3.4}}}, {"quantity": "the Hf 4f shift of the defect's own Hf, or else of the one whose bonds it changes most, or if our count of bonds finds none, of the one within 5.5 Å that has the largest initial-state shift, against its own site in the perfect crystal (or, if it's on none, the mean of the sites), in eV", "methods_and_checks": ["Each is a ΔSCF shift in VASP, with a whole core hole, on r²SCAN's structure in a cell of 180 sites, and is positive for a higher binding energy. A small v is a vacancy. This method missed its lab check: r²SCAN's shifts of hosts' atoms were a mean 56% off those measured for the same bonds at surfaces, at interfaces and in films, mostly too large at charged defects and too small at neutral ones, and its shifts of guests were 89% off. That of Si–H in silicon had the wrong sign, and no metal's line was checked. In our tests on a few gas molecules, this PAW file for Hf, with its frozen core, made Hf 4f shifts from the HfO₂ molecule's line about 0.3 eV (19%) larger than all-electron ΔSCF's in PySCF."], "members": [{"member": "N_O–H_i(+2)", "note": "The Hf is on or near a site of its own, 2.2 Å from the nearest part of the defect, and has 7 O at 2.01 to 2.43 Å and 1 N at 2.20 Å.", "r²SCAN": 0.63, "HSE06": 0.65, "PBEsol": 0.59}, {"member": "N_O–H_i(0)", "note": "The Hf is on or near a site of its own, 2.2 Å from the nearest part of the defect, and has 7 O at 2.09 to 2.31 Å, 1 N at 2.17 Å and 1 H at 2.40 Å.", "r²SCAN": -0.21, "HSE06": -0.22, "PBEsol": -0.2}], "agreement": {"margin": 0.1, "all methods": {"on_each_member's_sign": {"agree": 2, "disagree": 0}, "on_each_pair's_order": {"agree": 1, "disagree": 0}}, "HSE06 against r²SCAN": {"on_each_member's_sign": {"agree": 2, "disagree": 0}, "on_each_pair's_order": {"agree": 1, "disagree": 0}, "mean_difference": 0.005, "mean_absolute_difference_as_percent_of_the_mean_size": 3.6, "mean_absolute_difference_in_changes_between_members_as_percent_of_their_mean_size": 3.6}, "PBEsol against r²SCAN": {"on_each_member's_sign": {"agree": 2, "disagree": 0}, "on_each_pair's_order": {"agree": 1, "disagree": 0}, "mean_difference": -0.015, "mean_absolute_difference_as_percent_of_the_mean_size": 6.0, "mean_absolute_difference_in_changes_between_members_as_percent_of_their_mean_size": 6.0}}}]}